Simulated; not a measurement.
{"material": "I4mm Pb₂ZrTiO₆(110) [perovskite (100)] on Fd-3m ZnAl₂O₄(100)", "family": "junctions of semiconductors and insulators", "design": {"substrate": "ZnAl2O4", "film": "Pb2ZrTiO6", "fit": 1}, "method": "One abrupt interface between two stoichiometric slabs in vacuum, at 0 K, with the film strained to the substrate. Indices are on the axes of each space group's standard setting. Each crystal was relaxed beforehand in r²SCAN+rVV10 in VASP. The learned potential PET-MAD ranked its faces and endings, and with D3 chose the arrangement, and but for magnetic metals and some other magnets set the film's thinning and inner displacements and each slab's far face, which DFT holds as they are. r²SCAN+rVV10 in our DFT code (PAW, 480 eV, dipole correction) relaxed up to 6 Å on each side of the interface, and the same atoms of each slab alone, for up to three pairs of endings. The values are those of the pair with the highest work of separation less the cost of its two cuts, which is the potential's less what the bare slabs gain in DFT. Band edges are those of the unstrained bulk crystals in HSE06, plus any spin–orbit shift, lined up by the atoms' potentials in each slab's middle, and followed to the interface along any field there. The spin–orbit shifts of Pb₂ZrTiO₆ are HSE06's own, on that build. They're how far the whole zone's edges move, against the mean potential, when the coupling is turned on. The spin–orbit shifts of ZnAl₂O₄ are from r²SCAN in VASP.", "check_against_measurements": {"summary": "The valence offsets were compared with published measurements on 103 pairs, whatever face was measured, and the conduction offsets on 40, many of them derived from measured gaps. They were 0.91 and 0.93 eV off (root mean square). Half of the valence offsets were within 0.38 eV, but 19 missed by over 1 eV, and the worst by 3.9 eV. Sorted afterwards, those with a face that is said to be made neutral by a partly filled plane, or with a warning of a field, did no better than predicting no change, and those with a gap of over 6 eV were about 1.2 eV off. The work and the dipole are unchecked. About a fifth of the library was added after this comparison: most of its magnets, ordered alloys and semimetals, every crystal of over 24 atoms, and those with Pr, Nd or a noble gas.", "properties": {"valence offset": {"bar": "missed, with a mean error in a change of 0.92 eV, against a bar of 0.35 and 1.76 for predicting no change", "least_change_taken_as_resolved": "0.95 eV"}, "conduction offset": {"bar": "missed, with a mean error in a change of 0.70 eV, against a bar of 0.35 and 1.42 for predicting no change", "least_change_taken_as_resolved": "0.95 eV"}}}, "known_limit": "Our DFT code often warns that a k-mesh, which is shifted off Γ, lacks the crystal's symmetry. For 107 bulk crystals with that warning, the HSE06 gaps were within 0.1 eV of VASP's. Its effect on the slabs is untested.", "warnings": ["Pb₂ZrTiO₆ is a small ordered cell, which stands for a crystal whose mixed atoms are usually disordered. Its gap and band edges may differ from a random one's by a few tenths of an eV.", "Nothing tests how far the two crystals would react in time, or whether this interface could be grown. Other faces, endings or oxygen contents can give very different values."], "caution": "Some of these results are doubtful; see the notes after them.", "substrate": {"formula": "ZnAl2O4", "space_group": "Fd-3m", "lattice_lengths_A": [8.061, 8.061, 8.061], "face": "(100)", "cells_in_the_ending": 1, "outer_planes_before_relaxing": "AlO₂, Zn at 1.1 Å, Al₂O₄ at 2.1 Å (the cut goes through a plane of Al₂O₄, and leaves it partly filled, with AlO₂)", "on_the_relaxed_bare_face": "each element's outermost atom lies at a depth of 0.0 Å for O, 0.5 Å for Al and 1.4 Å for Zn", "hse06_gap_eV": 6.04, "r2scan_rvv10_gap_without_spin_orbit_coupling_eV": 4.76, "spin_orbit_coupling_included": true, "bare_ionisation_energy_eV": null, "bare_electron_affinity_eV": null}, "film": {"formula": "Pb2ZrTiO6", "space_group": "I4mm", "lattice_lengths_A": [5.683, 5.683, 8.287], "face": "(110)", "cells_in_the_ending": 1, "outer_planes_before_relaxing": "ZrTiO₄, Pb₂O₂ at 2.0 Å", "on_the_relaxed_bare_face": "each element's outermost atom lies at a depth of 0.0 Å for O, 0.1 Å for Zr, 0.2 Å for Ti and 1.7 Å for Pb", "note": "The lattice lengths are the unstrained crystal's, and the bare levels the strained film's.", "hse06_gap_eV": 3.11, "r2scan_rvv10_gap_without_spin_orbit_coupling_eV": 2.58, "spin_orbit_coupling_included": true, "bare_ionisation_energy_eV": 5.81, "bare_electron_affinity_eV": 2.7}, "fit": "1 cell of Pb₂ZrTiO₆(110) on 1 of ZnAl₂O₄(100), with [1-11] along [011], in 32.5 Å² and 113 atoms; the film is strained by +0.3% and −2.7% in the plane and +1.1% along its normal", "values": {"valence_offset_eV": null, "conduction_offset_eV": null, "work_of_separation_J_per_m2": null, "shortest_distance_across_A": null, "interface_dipole_eV": null, "alignment": null}, "standard_errors": {}, "definitions": {"valence_offset_eV": "The film's valence edge less the substrate's.", "conduction_offset_eV": "The film's conduction edge less the substrate's.", "work_of_separation_J_per_m2": "The energy to part the interface into two relaxed slabs, with the film still strained.", "shortest_distance_across_A": "The shortest distance between an atom of the substrate and one of the film.", "interface_dipole_eV": "How far joining raises the film's levels against the substrate's, from where a common vacuum level puts them."}, "search": ["ZnAl₂O₄ ends, before relaxing and in one cell of its face, in AlO₂, Zn at 1.1 Å, Al₂O₄ at 2.1 Å (the cut goes through a plane of Al₂O₄, and leaves it partly filled, with AlO₂)", "Pb₂ZrTiO₆ ends, before relaxing and in one cell of its face, in ZrTiO₄, Pb₂O₂ at 2.0 Å", "Pb₂ZrTiO₆'s indices are on its ordered cell's axes, and its (110) is the (100) face of its parent perovskite"], "other_endings": null, "bonding": null, "structure": {"cell_A": [[5.7, 0.0, 0.0], [0.0, 5.7, 0.0], [0.0, 0.0, 51.84]], "symbols": "O Al O Zn O O Al Al O O Zn O O Al Al O O Zn O O Al Al O O Zn O O Al Al O O Zn O O Al Al O O Zn O O Al Al O O Zn O O Al Al O O Zn O O Al Al O O Zn O Al O O Pb Pb O Zr Ti O O O O O Pb Pb O Zr Ti O O O O O Pb Pb O Zr Ti O O O O O Pb Pb O Zr Ti O O O O O Pb Pb O Zr Ti O O O O", "substrate_atoms": 63, "positions_from_the_learned_potential_A": [[1.22, 3.28, 6.64], [5.59, 4.09, 7.22], [4.2, 5.04, 7.13], [2.37, 2.9, 8.03], [5.65, 1.14, 8.93], [0.07, 4.37, 8.99], [4.19, 5.67, 8.85], [1.32, 0.01, 9.28], [2.73, 4.43, 9.22], [2.76, 1.27, 9.06], [5.69, 2.7, 10.06], [1.57, 0.03, 11.07], [4.08, 0.01, 10.92], [2.87, 1.43, 11.08], [2.85, 4.28, 11.08], [4.11, 2.85, 11.18], [1.58, 2.84, 11.19], [5.62, 0.0, 12.1], [2.85, 4.11, 12.98], [2.85, 1.59, 12.98], [1.42, 2.85, 13.1], [4.28, 2.85, 13.1], [0.0, 1.59, 13.21], [-0.0, 4.11, 13.21], [2.85, -0.0, 14.1], [4.44, 2.85, 15.0], [1.26, 2.85, 15.0], [-0.0, 4.28, 15.11], [-0.0, 1.42, 15.11], [1.26, -0.0, 15.23], [4.44, -0.0, 15.23], [2.85, 2.85, 16.12], [-0.0, 1.26, 17.01], [-0.0, 4.44, 17.01], [4.28, -0.0, 17.13], [1.42, -0.0, 17.13], [2.85, 4.44, 17.24], [2.85, 1.26, 17.24], [0.0, 2.85, 18.14], [1.59, -0.0, 19.03], [4.11, -0.0, 19.03], [2.85, 1.42, 19.14], [2.85, 4.28, 19.14], [4.11, 2.85, 19.26], [1.59, 2.85, 19.26], [5.7, 5.64, 20.14], [2.85, 4.12, 21.06], [2.85, 1.57, 21.04], [1.44, 2.86, 21.16], [4.27, 2.85, 21.15], [0.02, 1.58, 21.18], [0.0, 4.09, 21.29], [2.9, 0.01, 22.23], [4.44, 2.77, 23.09], [1.26, 2.77, 23.05], [5.64, 4.25, 23.23], [0.01, 1.34, 22.98], [1.29, 5.68, 23.4], [4.53, 0.01, 23.2], [2.84, 2.77, 24.23], [0.18, 4.18, 25.05], [1.62, 5.36, 25.23], [2.32, 1.33, 25.42], [5.19, 4.18, 45.2], [4.99, 1.89, 45.17], [1.76, 4.77, 45.15], [1.58, 1.43, 45.09], [4.73, 4.48, 43.22], [1.93, 1.64, 43.25], [3.5, 0.37, 43.35], [0.19, 2.55, 43.11], [3.04, 3.13, 43.3], [0.85, 5.46, 43.14], [1.9, 1.38, 41.23], [1.85, 4.65, 41.13], [4.81, 1.8, 41.08], [4.82, 4.27, 41.11], [1.92, 1.62, 39.13], [4.78, 4.5, 39.13], [0.39, 2.9, 39.13], [3.34, 5.66, 39.13], [0.52, 5.67, 39.13], [3.48, 2.88, 39.13], [4.81, 4.25, 37.16], [4.74, 1.86, 37.15], [1.89, 4.71, 37.05], [1.95, 1.4, 37.04], [4.77, 4.47, 35.07], [1.93, 1.65, 35.07], [3.24, 0.05, 35.07], [0.49, 2.81, 35.07], [3.37, 2.82, 35.07], [0.63, 0.03, 35.06], [1.96, 1.4, 33.09], [1.89, 4.71, 33.09], [4.74, 1.86, 32.98], [4.8, 4.25, 32.98], [1.9, 1.61, 31.04], [4.72, 4.5, 30.95], [0.42, 2.93, 30.92], [3.44, 0.07, 31.15], [0.57, 5.65, 31.07], [3.45, 2.95, 30.94], [4.81, 4.61, 28.94], [4.67, 1.66, 29.11], [1.62, 4.55, 29.02], [2.11, 1.17, 28.99], [4.75, 4.2, 26.72], [1.86, 1.72, 27.17], [3.08, 4.36, 25.48], [0.49, 2.84, 27.35], [3.49, 2.68, 27.4], [0.83, 5.7, 26.94]], "relaxed_positions_A": [[1.22, 3.28, 6.64], [5.59, 4.09, 7.22], [4.2, 5.04, 7.13], [2.37, 2.9, 8.03], [5.65, 1.14, 8.93], [0.07, 4.37, 8.99], [4.19, 5.67, 8.85], [1.32, 0.01, 9.28], [2.73, 4.43, 9.22], [2.76, 1.27, 9.06], [5.69, 2.7, 10.06], [1.57, 0.03, 11.07], [4.08, 0.01, 10.92], [2.87, 1.43, 11.08], [2.85, 4.28, 11.08], [4.11, 2.85, 11.18], [1.58, 2.84, 11.19], [5.62, 0.0, 12.1], [2.85, 4.11, 12.98], [2.85, 1.59, 12.98], [1.42, 2.85, 13.1], [4.28, 2.85, 13.1], [0.0, 1.59, 13.21], [0.0, 4.11, 13.21], [2.85, 0.0, 14.1], [4.44, 2.85, 15.0], [1.26, 2.85, 15.0], [0.0, 4.28, 15.11], [0.0, 1.42, 15.11], [1.26, 0.0, 15.23], [4.44, 0.0, 15.23], [2.85, 2.85, 16.12], [0.0, 1.26, 17.01], [0.0, 4.44, 17.01], [4.28, 0.0, 17.13], [1.42, 0.0, 17.13], [2.85, 4.44, 17.24], [2.85, 1.26, 17.24], [0.0, 2.85, 18.14], [1.59, 0.0, 19.03], [4.11, 0.0, 19.03], [2.85, 1.42, 19.14], [2.85, 4.28, 19.14], [4.11, 2.85, 19.26], [1.59, 2.85, 19.26], [5.7, 5.64, 20.14], [2.85, 4.12, 21.07], [2.85, 1.57, 21.05], [1.44, 2.86, 21.16], [4.27, 2.85, 21.16], [0.01, 1.58, 21.19], [0.0, 4.09, 21.3], [2.9, 0.01, 22.24], [4.43, 2.77, 23.1], [1.26, 2.77, 23.05], [5.64, 4.24, 23.24], [0.01, 1.33, 22.99], [1.28, 5.67, 23.4], [4.54, 0.01, 23.21], [2.84, 2.79, 24.24], [0.18, 4.18, 25.06], [1.61, 5.36, 25.24], [2.29, 1.34, 25.41], [5.18, 4.18, 45.21], [4.99, 1.88, 45.18], [1.76, 4.77, 45.15], [1.57, 1.42, 45.09], [4.72, 4.47, 43.22], [1.93, 1.64, 43.25], [3.5, 0.36, 43.35], [0.18, 2.54, 43.11], [3.04, 3.13, 43.3], [0.84, 5.45, 43.14], [1.89, 1.38, 41.23], [1.84, 4.65, 41.14], [4.8, 1.8, 41.08], [4.81, 4.26, 41.11], [1.91, 1.62, 39.14], [4.77, 4.49, 39.14], [0.39, 2.89, 39.14], [3.34, 5.65, 39.13], [0.51, 5.67, 39.14], [3.48, 2.88, 39.13], [4.8, 4.25, 37.16], [4.73, 1.85, 37.15], [1.88, 4.7, 37.05], [1.94, 1.4, 37.04], [4.76, 4.47, 35.07], [1.92, 1.64, 35.07], [3.24, 0.04, 35.07], [0.49, 2.8, 35.07], [3.36, 2.82, 35.07], [0.63, 0.02, 35.07], [1.95, 1.4, 33.1], [1.88, 4.7, 33.09], [4.73, 1.85, 32.99], [4.79, 4.25, 32.98], [1.9, 1.61, 31.04], [4.72, 4.49, 30.95], [0.42, 2.94, 30.91], [3.43, 0.06, 31.15], [0.56, 5.66, 31.07], [3.46, 2.95, 30.94], [4.79, 4.62, 28.94], [4.68, 1.63, 29.12], [1.62, 4.54, 29.03], [2.12, 1.17, 29.0], [4.75, 4.2, 26.73], [1.86, 1.72, 27.17], [3.07, 4.37, 25.49], [0.51, 2.86, 27.37], [3.52, 2.64, 27.37], [0.82, 5.71, 26.94]], "largest_force_eV_per_A": 0.044}, "notes_on_the_results": {"warnings": ["ZnAl₂O₄'s bare levels, and so the dipole, are those of its partly filled plane, and may be far from a real surface's. So may the line-up, where the crystals hardly bond.", "The joined cell has rearranged, moving an atom of O in Pb₂ZrTiO₆ by 2.0 Å, and another search could end elsewhere.", "The crystals have begun to react or mix, and the values include that. These atoms have lost at least half of their shortest bonds to their own crystal, and are bonded to the other: 1 O of Pb₂ZrTiO₆ (from Ti to Al).", "In the joined cell, through much of the slab of Pb₂ZrTiO₆, some distances between neighbours have changed by about 0.3 Å beyond any strain, so it may no longer have the structure that is named.", "The comparison with measurements had no search of the whole zone, and took every spin–orbit shift from r²SCAN, so it doesn't test how the edges of Pb₂ZrTiO₆ are found here."], "why_null": "Values of bare_ionisation_energy_eV, bare_electron_affinity_eV, work_of_separation_J_per_m2, interface_dipole_eV, other_endings, valence_offset_eV, conduction_offset_eV, shortest_distance_across_A, alignment and bonding that aren't known to be sound are left out."}, "run_times": ["structure search with the learned potential PET-MAD and D3 (113 atoms): 960 s on 16 vCPUs (AMD EPYC).", "r²SCAN+rVV10 potentials and edges of a bulk crystal in our DFT code, 2 runs (10 to 14 atoms): 7 s each on 16 vCPUs (AMD EPYC).", "HSE06 band edges of a bulk crystal in our DFT code, 2 runs (10 to 14 atoms): 9 to 39 s each on 16 vCPUs (AMD EPYC, Intel Xeon).", "r²SCAN+rVV10 relaxation of a slab in our DFT code, 7 runs (50 to 113 atoms): 64 to 618 s each on 16 vCPUs (AMD EPYC, Intel Xeon).", "r²SCAN+rVV10 single point of a slab in our DFT code, 7 runs (50 to 113 atoms): 25 to 106 s each on 16 vCPUs (AMD EPYC, Intel Xeon).", "HSE06 band edges of ZnAl₂O₄, at listed points and over the zone, in our DFT code (14 atoms): 14 s on 16 vCPUs (Intel Xeon).", "HSE06 band edges of Pb₂ZrTiO₆, at listed points and over the zone, in our DFT code (10 atoms): 21 s on 16 vCPUs (AMD EPYC).", "HSE06 band edges of Pb₂ZrTiO₆ over the zone, without and with spin–orbit coupling, each started from r²SCAN, in our DFT code (10 atoms): 351 s on 16 vCPUs (Intel Xeon)."]}